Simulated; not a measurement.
{"material": "R-3 ZnGeO₃(0001) on Fm-3m PbSe(111)", "family": "junctions of semiconductors and insulators", "design": {"substrate": "PbSe", "film": "ZnGeO3", "fit": 1}, "method": "One abrupt interface between two stoichiometric slabs in vacuum, at 0 K, with the film strained to the substrate. Indices are on the axes of each space group's standard setting. Each crystal was relaxed beforehand in r²SCAN+rVV10 in VASP. The learned potential PET-MAD ranked its faces and endings, and with D3 chose the arrangement, and but for magnetic metals and some other magnets set the film's thinning and inner displacements and each slab's far face, which DFT holds as they are. r²SCAN+rVV10 in our DFT code (PAW, 480 eV, dipole correction) relaxed up to 6 Å on each side of the interface, and the same atoms of each slab alone, for up to three pairs of endings. The values are those of the pair with the highest work of separation less the cost of its two cuts, which is the potential's less what the bare slabs gain in DFT. Band edges are those of the unstrained bulk crystals in HSE06, plus any spin–orbit shift, lined up by the atoms' potentials in each slab's middle, and followed to the interface along any field there. The spin–orbit shifts of PbSe are HSE06's own, on that build. They're how far the whole zone's edges move, against the mean potential, when the coupling is turned on. The spin–orbit shifts of ZnGeO₃ are from r²SCAN in VASP.", "check_against_measurements": {"summary": "The valence offsets were compared with published measurements on 103 pairs, whatever face was measured, and the conduction offsets on 40, many of them derived from measured gaps. They were 0.91 and 0.93 eV off (root mean square). Half of the valence offsets were within 0.38 eV, but 19 missed by over 1 eV, and the worst by 3.9 eV. Sorted afterwards, those with a face that is said to be made neutral by a partly filled plane, or with a warning of a field, did no better than predicting no change, and those with a gap of over 6 eV were about 1.2 eV off. The work and the dipole are unchecked. About a fifth of the library was added after this comparison: most of its magnets, ordered alloys and semimetals, every crystal of over 24 atoms, and those with Pr, Nd or a noble gas.", "properties": {"valence offset": {"bar": "missed, with a mean error in a change of 0.92 eV, against a bar of 0.35 and 1.76 for predicting no change", "least_change_taken_as_resolved": "0.95 eV"}, "conduction offset": {"bar": "missed, with a mean error in a change of 0.70 eV, against a bar of 0.35 and 1.42 for predicting no change", "least_change_taken_as_resolved": "0.95 eV"}}}, "known_limit": "Our DFT code often warns that a k-mesh, which is shifted off Γ, lacks the crystal's symmetry. For 107 bulk crystals with that warning, the HSE06 gaps were within 0.1 eV of VASP's. Its effect on the slabs is untested.", "warnings": ["Nothing tests how far the two crystals would react in time, or whether this interface could be grown. Other faces, endings or oxygen contents can give very different values."], "caution": "Some of these results are doubtful; see the notes after them.", "substrate": {"formula": "PbSe", "space_group": "Fm-3m", "lattice_lengths_A": [6.145, 6.145, 6.145], "face": "(111)", "cells_in_the_ending": 2, "outer_planes_before_relaxing": "Pb, Se₂ at 1.8 Å", "on_the_relaxed_bare_face": "each element's outermost atom lies at a depth of 0.0 Å for Pb and 1.3 Å for Se", "hse06_gap_eV": 0.15, "r2scan_rvv10_gap_without_spin_orbit_coupling_eV": 0.57, "spin_orbit_coupling_included": true, "bare_ionisation_energy_eV": 4.08, "bare_electron_affinity_eV": 3.92}, "film": {"formula": "ZnGeO3", "space_group": "R-3", "lattice_lengths_A": [4.965, 4.965, 13.788], "face": "(0001)", "cells_in_the_ending": 1, "outer_planes_before_relaxing": "Zn, O₃ at 0.8 Å, Ge₂ at 1.8 Å, O₃ at 2.9 Å", "on_the_relaxed_bare_face": "each element's outermost atom lies at a depth of 0.0 Å for Zn, 0.3 Å for O and 1.2 Å for Ge", "note": "The lattice lengths are the unstrained crystal's, and the bare levels the strained film's.", "hse06_gap_eV": 4.44, "r2scan_rvv10_gap_without_spin_orbit_coupling_eV": 3.2, "spin_orbit_coupling_included": true, "bare_ionisation_energy_eV": 7.8, "bare_electron_affinity_eV": 3.36}, "fit": "3 cells of ZnGeO₃(0001) on 4 of PbSe(111), with [01-10] along [10-1], in 65.4 Å² and 176 atoms; the film is strained by +1.1% and +1.1% in the plane and −0.7% along its normal", "values": {"valence_offset_eV": -3.52, "conduction_offset_eV": 0.77, "work_of_separation_J_per_m2": 0.49, "shortest_distance_across_A": 2.48, "interface_dipole_eV": 0.21, "alignment": "straddling (type I), with the lower conduction edge in PbSe and the higher valence edge in PbSe"}, "standard_errors": {}, "definitions": {"valence_offset_eV": "The film's valence edge less the substrate's.", "conduction_offset_eV": "The film's conduction edge less the substrate's.", "work_of_separation_J_per_m2": "The energy to part the interface into two relaxed slabs, with the film still strained.", "shortest_distance_across_A": "The shortest distance between an atom of the substrate and one of the film.", "interface_dipole_eV": "How far joining raises the film's levels against the substrate's, from where a common vacuum level puts them."}, "search": ["the learned potential PET-MAD, with D3's dispersion, relaxed 32 placings, and has a work of separation of 0.54 J/m² for this one", "PbSe(111) is made neutral by a partly filled outer plane, and ends, before relaxing and in 2 cells of its face, in Pb, Se₂ at 1.8 Å", "ZnGeO₃ ends, before relaxing and in one cell of its face, in Zn, O₃ at 0.8 Å, Ge₂ at 1.8 Å, O₃ at 2.9 Å"], "other_endings": [], "bonding": "shortest distance across 2.48 Å (Zn–Se, the film's atom first); contacts within 1.17 times their covalent radii and 0.7 Å of both atoms' shortest: Zn–Se 1.5 per nm² at 2.48 Å, Zn–Pb 1.5 per nm² at 3.10 Å", "structure": {"cell_A": [[-8.69, 0.0, 0.0], [4.345, -7.526, 0.0], [0.0, 0.0, 56.0]], "symbols": "Pb Se Se Pb Pb Se Se Pb Pb Se Se Pb Pb Se Se Pb Pb Se Se Pb Pb Se Se Pb Pb Se Se Pb Pb Se Se Pb Pb Se Se Pb Pb Se Se Pb Pb Se Se Pb Pb Se Se Pb Pb Se Se Pb Pb Se Se Pb Zn O O O Ge Ge O O O Zn Zn O O O Ge Ge O O O Zn Zn O O O Ge Ge O O O Zn Zn O O O Ge Ge O O O Zn Zn O O O Ge Ge O O O Zn Zn O O O Ge Ge O O O Zn Zn O O O Ge Ge O O O Zn Zn O O O Ge Ge O O O Zn Zn O O O Ge Ge O O O Zn Zn O O O Ge Ge O O O Zn Zn O O O Ge Ge O O O Zn Zn O O O Ge Ge O O O Zn", "substrate_atoms": 56, "positions_from_the_learned_potential_A": [[-0.1, -5.08, 6.69], [-2.11, -6.23, 8.19], [-0.09, -2.56, 8.07], [2.16, -3.78, 10.0], [-2.23, -3.79, 9.87], [0.05, -4.98, 11.76], [-4.4, -5.05, 11.69], [-2.17, -6.27, 13.5], [-0.0, -2.51, 13.5], [2.17, -3.76, 15.28], [-2.17, -3.76, 15.28], [-0.0, -5.02, 17.05], [-4.35, -5.02, 17.05], [-2.17, -6.27, 18.82], [-0.0, -2.51, 18.82], [2.17, -3.76, 20.6], [-2.17, -3.76, 20.6], [-0.0, -5.02, 22.37], [-4.35, -5.02, 22.37], [-2.17, -6.27, 24.15], [-0.0, -2.51, 24.15], [-6.51, -3.77, 26.01], [-2.19, -3.74, 25.8], [0.08, -4.98, 27.77], [-4.39, -5.03, 27.73], [-2.26, -6.39, 30.04], [0.02, -2.57, 29.36], [-2.14, -3.67, 30.9], [-2.28, -1.32, 6.69], [-4.28, -2.46, 8.19], [2.08, -6.32, 8.07], [-0.01, -0.01, 10.0], [-4.4, -0.03, 9.87], [-2.12, -1.22, 11.76], [-6.57, -1.28, 11.69], [-4.35, -2.51, 13.5], [2.17, -6.27, 13.5], [-0.0, -0.0, 15.28], [-4.35, -0.0, 15.28], [-2.17, -1.25, 17.05], [-6.52, -1.25, 17.05], [-4.35, -2.51, 18.82], [2.17, -6.27, 18.82], [-0.0, -0.0, 20.6], [-4.35, -0.0, 20.6], [-2.17, -1.25, 22.37], [-6.52, -1.25, 22.37], [-4.35, -2.51, 24.15], [2.17, -6.27, 24.15], [-4.32, -7.51, 25.85], [-4.36, -0.03, 25.81], [-2.12, -1.22, 27.71], [-6.56, -1.3, 27.75], [-4.34, -2.51, 29.35], [2.17, -6.17, 29.36], [-4.11, -0.02, 30.94], [1.79, -4.15, 49.31], [1.81, -6.02, 49.06], [-4.19, -5.74, 49.06], [-0.96, -0.68, 49.06], [0.34, -6.65, 48.11], [3.23, -6.65, 47.95], [1.73, -7.33, 46.96], [-5.29, -0.0, 46.96], [0.22, -5.11, 46.96], [1.78, -4.14, 46.16], [0.33, -6.65, 45.24], [-3.94, -6.0, 44.47], [-1.3, -0.77, 44.47], [1.9, -5.67, 44.47], [3.23, -6.65, 43.57], [1.78, -4.14, 43.27], [-4.08, -7.31, 42.37], [1.97, -7.52, 42.37], [-5.58, -5.13, 42.37], [0.33, -6.65, 41.62], [3.23, -6.65, 40.66], [-1.05, -6.0, 39.91], [1.59, -5.78, 39.91], [-3.89, -0.65, 39.91], [-2.56, -1.63, 39.01], [0.33, -6.65, 38.71], [-1.18, -7.31, 37.81], [0.52, -5.01, 37.8], [-2.69, -0.11, 37.81], [3.23, -6.64, 37.09], [1.8, -4.14, 36.13], [1.84, -5.98, 35.31], [-4.18, -5.78, 35.33], [-1.02, -0.72, 35.26], [0.34, -6.64, 34.37], [3.26, -6.65, 34.17], [1.75, -7.27, 33.21], [-5.31, -0.02, 33.24], [0.18, -5.12, 33.19], [-2.52, -1.63, 33.29], [-2.56, -1.64, 49.31], [-2.54, -3.51, 49.06], [0.15, -3.23, 49.06], [-0.96, -5.7, 49.06], [-4.01, -4.15, 48.11], [-1.11, -4.14, 47.95], [-2.61, -4.82, 46.96], [-5.29, -5.02, 46.96], [-4.13, -2.6, 46.96], [-2.56, -1.64, 46.16], [-4.01, -4.14, 45.24], [0.4, -3.49, 44.47], [-1.3, -5.78, 44.47], [-2.44, -3.16, 44.47], [-1.12, -4.14, 43.57], [-2.56, -1.63, 43.27], [0.27, -4.8, 42.37], [-2.37, -5.01, 42.37], [-1.24, -2.62, 42.37], [-4.01, -4.14, 41.62], [-1.11, -4.14, 40.66], [-5.39, -3.49, 39.91], [-2.75, -3.28, 39.91], [-3.89, -5.67, 39.91], [-2.56, -6.65, 39.01], [-4.01, -4.14, 38.71], [-5.53, -4.8, 37.81], [-3.82, -2.5, 37.8], [-2.69, -5.13, 37.81], [-1.11, -4.15, 37.12], [-2.56, -1.64, 36.2], [-2.51, -3.47, 35.3], [0.19, -3.27, 35.3], [-0.97, -5.69, 35.34], [-4.01, -4.16, 34.35], [-1.09, -4.17, 34.22], [-2.57, -4.83, 33.24], [-5.26, -5.06, 33.21], [-4.15, -2.59, 33.22], [-2.63, -6.69, 32.53], [-2.56, -6.65, 49.31], [-6.88, -1.0, 49.06], [-4.19, -0.72, 49.06], [-5.3, -3.19, 49.06], [0.34, -1.64, 48.11], [-5.46, -1.64, 47.95], [-6.96, -2.31, 46.96], [-0.95, -2.51, 46.96], [-8.47, -0.09, 46.96], [-2.56, -6.65, 46.16], [0.33, -1.63, 45.24], [-3.94, -0.98, 44.47], [-5.65, -3.28, 44.47], [-6.79, -0.65, 44.47], [-5.46, -1.63, 43.57], [-2.56, -6.65, 43.27], [-4.08, -2.29, 42.37], [-6.72, -2.5, 42.37], [-5.58, -0.11, 42.37], [0.33, -1.63, 41.62], [-5.46, -1.63, 40.66], [-1.05, -0.98, 39.91], [-7.1, -0.77, 39.91], [0.46, -3.16, 39.91], [1.78, -4.14, 39.01], [0.33, -1.63, 38.71], [-1.18, -2.29, 37.81], [-3.82, -7.52, 37.8], [-7.03, -2.62, 37.81], [-5.47, -1.63, 37.1], [-2.56, -6.67, 36.11], [-6.85, -0.99, 35.33], [-4.15, -0.76, 35.29], [-5.32, -3.19, 35.31], [0.37, -1.64, 34.32], [-5.46, -1.64, 34.19], [-6.91, -2.28, 33.2], [-0.91, -2.6, 33.2], [-8.5, -0.09, 33.23], [1.8, -4.15, 32.87]], "relaxed_positions_A": [[-0.1, -5.08, 6.69], [-2.11, -6.23, 8.19], [-0.09, -2.56, 8.07], [2.16, -3.78, 10.0], [-2.23, -3.79, 9.87], [0.05, -4.98, 11.76], [-4.4, -5.05, 11.69], [-2.17, -6.27, 13.5], [0.0, -2.51, 13.5], [2.17, -3.76, 15.28], [-2.17, -3.76, 15.28], [0.0, -5.02, 17.05], [-4.35, -5.02, 17.05], [-2.17, -6.27, 18.82], [0.0, -2.51, 18.82], [2.17, -3.76, 20.6], [-2.17, -3.76, 20.6], [0.0, -5.02, 22.37], [-4.35, -5.02, 22.37], [-2.17, -6.27, 24.15], [0.0, -2.51, 24.15], [-6.51, -3.77, 26.04], [-2.19, -3.74, 25.89], [0.12, -4.96, 27.8], [-4.36, -5.01, 27.66], [-2.25, -6.39, 30.08], [0.05, -2.55, 29.42], [-2.12, -3.62, 30.83], [-2.28, -1.32, 6.69], [-4.28, -2.46, 8.19], [2.08, -6.32, 8.07], [-0.01, -0.01, 10.0], [-4.4, -0.03, 9.87], [-2.12, -1.22, 11.76], [-6.57, -1.28, 11.69], [-4.35, -2.51, 13.5], [2.17, -6.27, 13.5], [0.0, 0.0, 15.28], [-4.35, 0.0, 15.28], [-2.17, -1.25, 17.05], [-6.52, -1.25, 17.05], [-4.35, -2.51, 18.82], [2.17, -6.27, 18.82], [0.0, 0.0, 20.6], [-4.35, 0.0, 20.6], [-2.17, -1.25, 22.37], [-6.52, -1.25, 22.37], [-4.35, -2.51, 24.15], [2.17, -6.27, 24.15], [-4.33, -7.52, 25.88], [-4.36, -0.03, 25.88], [-2.1, -1.22, 27.71], [-6.53, -1.28, 27.67], [-4.37, -2.54, 29.34], [2.21, -6.15, 29.45], [-4.08, -0.04, 30.87], [1.8, -4.14, 49.35], [1.82, -6.01, 49.1], [-4.18, -5.74, 49.1], [-0.94, -0.68, 49.1], [0.35, -6.65, 48.15], [3.24, -6.65, 47.99], [1.75, -7.32, 47.0], [-5.28, 0.0, 47.0], [0.23, -5.1, 47.0], [1.8, -4.14, 46.2], [0.35, -6.65, 45.28], [-3.93, -5.99, 44.51], [-1.29, -0.76, 44.51], [1.92, -5.66, 44.51], [3.24, -6.65, 43.61], [1.79, -4.14, 43.31], [-4.07, -7.31, 42.41], [1.98, -7.52, 42.41], [-5.57, -5.12, 42.41], [0.35, -6.65, 41.66], [3.24, -6.65, 40.7], [-1.04, -5.99, 39.95], [1.6, -5.78, 39.95], [-3.88, -0.65, 39.95], [-2.55, -1.63, 39.05], [0.35, -6.65, 38.75], [-1.17, -7.31, 37.85], [0.54, -5.01, 37.85], [-2.67, -0.11, 37.85], [3.25, -6.64, 37.1], [1.8, -4.14, 36.13], [1.85, -5.99, 35.37], [-4.19, -5.77, 35.39], [-1.0, -0.69, 35.34], [0.34, -6.64, 34.41], [3.27, -6.64, 34.21], [1.76, -7.27, 33.27], [-5.31, -0.0, 33.31], [0.19, -5.1, 33.26], [-2.52, -1.62, 33.17], [-2.55, -1.63, 49.35], [-2.52, -3.5, 49.1], [0.16, -3.23, 49.1], [-0.94, -5.69, 49.1], [-4.0, -4.14, 48.15], [-1.1, -4.14, 47.99], [-2.6, -4.81, 47.0], [-5.28, -5.02, 47.0], [-4.12, -2.59, 47.0], [-2.55, -1.63, 46.2], [-4.0, -4.14, 45.28], [0.41, -3.48, 44.51], [-1.29, -5.78, 44.51], [-2.43, -3.15, 44.51], [-1.1, -4.14, 43.61], [-2.55, -1.63, 43.31], [0.28, -4.8, 42.41], [-2.36, -5.01, 42.41], [-1.22, -2.62, 42.41], [-4.0, -4.14, 41.66], [-1.1, -4.14, 40.7], [-5.38, -3.48, 39.95], [-2.74, -3.27, 39.95], [-3.88, -5.66, 39.95], [-2.55, -6.65, 39.05], [-4.0, -4.14, 38.75], [-5.52, -4.8, 37.85], [-3.81, -2.5, 37.85], [-2.67, -5.12, 37.85], [-1.1, -4.15, 37.12], [-2.55, -1.64, 36.19], [-2.5, -3.47, 35.36], [0.18, -3.26, 35.37], [-0.96, -5.68, 35.4], [-4.0, -4.15, 34.39], [-1.09, -4.16, 34.25], [-2.57, -4.83, 33.31], [-5.27, -5.04, 33.27], [-4.15, -2.58, 33.28], [-2.61, -6.67, 32.52], [-2.55, -6.65, 49.35], [-6.87, -1.0, 49.1], [-4.18, -0.72, 49.1], [-5.29, -3.18, 49.1], [0.35, -1.63, 48.15], [-5.45, -1.63, 47.99], [-6.94, -2.31, 47.0], [-0.93, -2.51, 47.0], [-8.46, -0.09, 47.0], [-2.55, -6.65, 46.2], [0.35, -1.63, 45.28], [-3.93, -0.98, 44.51], [-5.64, -3.27, 44.51], [-6.77, -0.65, 44.51], [-5.45, -1.63, 43.61], [-2.55, -6.65, 43.31], [-4.07, -2.29, 42.41], [-6.71, -2.5, 42.41], [-5.57, -0.11, 42.41], [0.35, -1.63, 41.66], [-5.45, -1.63, 40.7], [-1.04, -0.98, 39.95], [-7.09, -0.76, 39.95], [0.47, -3.15, 39.95], [1.79, -4.14, 39.05], [0.35, -1.63, 38.75], [-1.17, -2.29, 37.85], [-3.81, -7.52, 37.85], [-7.02, -2.62, 37.85], [-5.46, -1.63, 37.1], [-2.56, -6.66, 36.1], [-6.84, -0.99, 35.38], [-4.16, -0.75, 35.36], [-5.31, -3.17, 35.37], [0.37, -1.63, 34.37], [-5.46, -1.63, 34.23], [-6.91, -2.28, 33.27], [-0.9, -2.57, 33.27], [-8.48, -0.07, 33.29], [1.8, -4.14, 32.85]], "largest_force_eV_per_A": 0.065}, "notes_on_the_results": {"warnings": ["PbSe's bare levels, and so the dipole, are those of its partly filled plane, and may be far from a real surface's. So may the line-up, where the crystals hardly bond.", "Spin–orbit coupling may close or invert PbSe's gap, so its edges may be out by a few tenths of an eV.", "The comparison with measurements had no search of the whole zone, and took every spin–orbit shift from r²SCAN, so it doesn't test how the edges of PbSe are found here."]}, "run_times": ["structure search with the learned potential PET-MAD and D3 (176 atoms): 671 s on 16 vCPUs (AMD EPYC).", "r²SCAN+rVV10 potentials and edges of a bulk crystal in our DFT code, 2 runs (2 to 10 atoms): 4 to 5 s each on 16 vCPUs (AMD EPYC).", "HSE06 band edges of a bulk crystal in our DFT code, 2 runs (2 to 10 atoms): 6 to 26 s each on 16 vCPUs (AMD EPYC, Intel Xeon).", "r²SCAN+rVV10 relaxation of a slab in our DFT code, 3 runs (56 to 176 atoms): 52 to 798 s each on 16 vCPUs (AMD EPYC, Intel Xeon).", "r²SCAN+rVV10 single point of a slab in our DFT code (176 atoms): 219 s on 60 vCPUs (Intel Xeon).", "r²SCAN+rVV10 single point of a slab in our DFT code, 2 runs (56 to 120 atoms): 63 to 106 s each on 16 vCPUs (AMD EPYC).", "HSE06 band edges of PbSe, at listed points and over the zone, in our DFT code (2 atoms): 9 s on 16 vCPUs (Intel Xeon).", "HSE06 band edges of PbSe over the zone, without and with spin–orbit coupling, each started from r²SCAN, in our DFT code (2 atoms): 41 s on 16 vCPUs (Intel Xeon).", "HSE06 band edges of ZnGeO₃, at listed points and over the zone, in our DFT code (10 atoms): 15 s on 16 vCPUs (AMD EPYC)."]}